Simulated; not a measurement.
{"material": "Fd-3m TiW(100) [bcc (100)] on Fm-3m CaTe(100)", "family": "metals on semiconductors and insulators", "design": {"substrate": "CaTe", "film": "TiW", "fit": 1}, "method": "One abrupt interface between two stoichiometric slabs in vacuum, at 0 K, with the film strained to the substrate. Indices are on the axes of each space group's standard setting. Each crystal was relaxed beforehand in r²SCAN+rVV10 in VASP. The learned potential PET-MAD ranked its faces and endings, and with D3 chose the arrangement, and but for magnetic metals and some other magnets set the film's thinning and inner displacements and each slab's far face, which DFT holds as they are. r²SCAN+rVV10 in our DFT code (PAW, 480 eV, dipole correction) relaxed up to 6 Å on each side of the interface, and the same atoms of each slab alone, for up to three pairs of endings. The values are those of the pair with the highest work of separation less the cost of its two cuts, which is the potential's less what the bare slabs gain in DFT. Band edges are those of the unstrained bulk crystals in HSE06, plus any spin–orbit shift from r²SCAN in VASP, lined up by the atoms' potentials in each slab's middle, and followed to the interface along any field there.", "check_against_measurements": {"summary": "The barriers were compared with published measurements on 249 pairs, whatever face was measured and with a pair's two barriers related by its measured gap, and were 0.45 eV off for electrons and 0.53 for holes (root mean square), with the largest misses on wide gaps. Their differences between two substrates under one metal beat predicting none, though for electrons only narrowly without the gaps of over 5 eV, but those between two metals on one substrate didn't: they were 0.44 eV off against 0.38, though 70% of those measured at 0.2 eV or more had the right sign. The works were compared with those of 62 pairs, mostly from liquid drops on ceramics or glass and then raised by 28% (the median by which the solid metals' calculated surface energies exceed their liquids' measured surface tensions), and were 0.76 J/m² too high on average, most of all on nitrides, SiC and diamond, and their differences were worse than predicting none (1.04 against 0.54 J/m²). The dipole is unchecked. Where two metals' barriers were calculated to differ by 0.65 eV or more, the measured difference was typically a third of that, so a ranking of metals is the calculation's, and may not hold in real contacts. The 25 electron barriers that were calculated at 0.6 eV or less, with 1.5 eV or more for holes, were 0.5 eV too low on average. About a fifth of the library was added after this comparison: most of its magnets, ordered alloys and semimetals, every crystal of over 24 atoms, and those with Pr, Nd or a noble gas. Eleven electron barriers with those metals, seven of them Cr's, were then 0.77 eV off, or 0.43 without Cr on BN, which was 2.2 eV too low. Three more were stopped unfinished.", "properties": {"electron barrier": {"bar": "missed, with an error in a change of substrate of 0.63 eV, against a bar of 0.40 and 1.31 for predicting no change", "least_change_taken_as_resolved": "0.65 eV"}, "hole barrier": {"bar": "missed, with an error in a change of substrate of 0.80 eV, against a bar of 0.40 and 1.71 for predicting no change", "least_change_taken_as_resolved": "0.8 eV"}}, "failed": {"a barrier's change between two metals on one substrate": "an error of 0.44 eV, against a bar of 0.40 and 0.38 for predicting no change", "work of separation": "an error in a change of 1.04 J/m², against a bar of 0.45 and 0.54 for predicting no change"}}, "known_limit": "Against measurements of liquid metals on crystals with a gap, this method's works of separation did worse than predicting no change. They are those of ideal, clean faces, and can be many times the measured ones, above all on diamond, SiC and nitrides. Our DFT code often warns that a k-mesh, which is shifted off Γ, lacks the crystal's symmetry. For 107 bulk crystals with that warning, the HSE06 gaps were within 0.1 eV of VASP's. Its effect on the slabs is untested.", "warnings": ["TiW is a small ordered cell, which stands for a crystal whose mixed atoms are usually disordered.", "Nothing tests how far the two crystals would react in time, or whether this interface could be grown. Other faces, endings or oxygen contents can give very different values."], "caution": "Some of these results are doubtful; see the notes after them.", "substrate": {"formula": "CaTe", "space_group": "Fm-3m", "lattice_lengths_A": [6.36, 6.36, 6.36], "face": "(100)", "cells_in_the_ending": 1, "outer_planes_before_relaxing": "CaTe, CaTe at 3.2 Å", "on_the_relaxed_bare_face": "each element's outermost atom lies at a depth of 0.0 Å for Te and 0.2 Å for Ca", "hse06_gap_eV": 2.02, "r2scan_rvv10_gap_without_spin_orbit_coupling_eV": 1.9, "spin_orbit_coupling_included": true, "bare_ionisation_energy_eV": 4.66, "bare_electron_affinity_eV": 2.64}, "film": {"formula": "TiW", "space_group": "Fd-3m", "lattice_lengths_A": [6.341, 6.341, 6.341], "face": "(100)", "cells_in_the_ending": 1, "outer_planes_before_relaxing": "TiW, TiW at 1.6 Å", "on_the_relaxed_bare_face": "each element's outermost atom lies at a depth of 0.0 Å for Ti and 0.3 Å for W", "note": "The lattice lengths are the unstrained crystal's, and the bare levels the strained film's.", "bare_work_function_eV": 3.82}, "fit": "1 cell of TiW(100) on 1 of CaTe(100), with [01-1] along [011], in 20.2 Å² and 28 atoms; the film is strained by +0.3% and +0.3% in the plane and −0.4% along its normal", "values": {"electron_barrier_eV": 0.06, "hole_barrier_eV": 1.96, "work_of_separation_J_per_m2": 1.34, "shortest_distance_across_A": 2.95, "interface_dipole_eV": 1.12}, "standard_errors": {"electron_barrier_eV": 0.2, "hole_barrier_eV": 0.2, "interface_dipole_eV": 0.2}, "definitions": {"electron_barrier_eV": "The substrate's conduction edge less the Fermi level.", "hole_barrier_eV": "The Fermi level less the substrate's valence edge.", "work_of_separation_J_per_m2": "The energy to part the interface into two relaxed slabs, with the film still strained.", "shortest_distance_across_A": "The shortest distance between an atom of the substrate and one of the film.", "interface_dipole_eV": "How far joining raises the film's levels against the substrate's, from where a common vacuum level puts them.", "standard_errors": "Rough allowances for tied endings, a field in a slab, charge in r²SCAN's bands or a semimetal's gap on the k-mesh. They aren't statistical, and leave out the method's own error."}, "search": ["the learned potential PET-MAD, with D3's dispersion, relaxed 32 placings, and has a work of separation of 1.59 J/m² for this one", "CaTe ends, before relaxing and in one cell of its face, in CaTe, CaTe at 3.2 Å", "TiW ends, before relaxing and in one cell of its face, in TiW, TiW at 1.6 Å", "TiW's indices are on its ordered cell's axes, and its (100) is the (100) face of its parent bcc"], "other_endings": [], "bonding": "shortest distance across 2.95 Å (Ti–Te, the film's atom first); contacts within 1.17 times their covalent radii and 0.7 Å of both atoms' shortest: Ti–Te 14.8 per nm² at 2.95–3.42 Å, W–Te 9.9 per nm² at 3.01 Å, Ti–Ca 9.9 per nm² at 3.26 Å, W–Ca 14.8 per nm² at 3.32–3.84 Å", "structure": {"cell_A": [[4.497, 0.0, 0.0], [0.0, 4.497, 0.0], [0.0, 0.0, 43.2]], "symbols": "Ca Te Ca Te Ca Te Ca Te Ca Te Ca Te Ti W Ti W Ti W Ti W Ti W Ti W Ti W Ti W", "substrate_atoms": 12, "positions_from_the_learned_potential_A": [[2.25, 2.25, 7.19], [0.0, 4.5, 7.03], [0.01, 0.0, 10.23], [2.25, 2.25, 10.28], [2.25, 2.25, 13.44], [0.0, 0.0, 13.44], [0.0, 0.0, 16.62], [2.25, 2.25, 16.62], [2.24, 2.25, 19.78], [4.49, 4.5, 19.78], [4.5, 4.48, 22.82], [2.25, 2.24, 23.25], [4.48, 4.49, 36.17], [2.24, 2.23, 35.93], [2.24, 4.48, 34.61], [4.49, 2.23, 34.59], [2.24, 2.24, 33.02], [4.48, 4.48, 32.98], [4.49, 2.24, 31.42], [2.24, 4.49, 31.42], [4.48, 4.49, 29.85], [2.24, 2.24, 29.85], [2.24, 4.48, 28.23], [4.48, 2.23, 28.28], [2.24, 2.23, 26.71], [4.48, 4.48, 26.66], [0.0, 2.23, 25.13], [2.23, 4.48, 25.26]], "relaxed_positions_A": [[2.25, 2.25, 7.19], [0.0, 4.5, 7.03], [0.01, 0.0, 10.23], [2.25, 2.25, 10.28], [2.25, 2.25, 13.44], [0.0, 0.0, 13.44], [0.0, 0.0, 16.62], [2.25, 2.25, 16.62], [2.25, 2.25, 19.8], [4.5, 4.5, 19.76], [4.49, 4.49, 22.82], [2.25, 2.24, 23.27], [4.48, 4.49, 36.15], [2.25, 2.24, 35.91], [2.24, 4.48, 34.58], [4.49, 2.24, 34.57], [2.24, 2.24, 33.0], [4.49, 4.49, 32.96], [4.49, 2.24, 31.4], [2.24, 4.49, 31.4], [4.49, 4.49, 29.86], [2.24, 2.24, 29.86], [2.24, 4.49, 28.22], [4.49, 2.24, 28.24], [2.24, 2.24, 26.69], [4.49, 4.49, 26.66], [-0.0, 2.24, 25.18], [2.24, 4.49, 25.27]], "largest_force_eV_per_A": 0.014}, "notes_on_the_results": {"warnings": ["The Fermi level has reached r²SCAN's own conduction band, whose carriers hold it back, so the barriers are less sure. The edges are read just behind the relaxed atoms."]}, "run_times": ["structure search with the learned potential PET-MAD and D3 (28 atoms): 119 s on 16 vCPUs (AMD EPYC).", "r²SCAN+rVV10 potentials and edges of a bulk crystal in our DFT code (2 atoms): 4 s on 16 vCPUs (AMD EPYC).", "HSE06 band edges of a bulk crystal in our DFT code (2 atoms): 4 s on 16 vCPUs (AMD EPYC).", "r²SCAN+rVV10 relaxation of a slab in our DFT code, 3 runs (12 to 28 atoms): 17 to 208 s each on 16 vCPUs (Intel Xeon).", "r²SCAN+rVV10 single point of a slab in our DFT code, 3 runs (12 to 28 atoms): 25 to 160 s each on 16 vCPUs (Intel Xeon)."]}